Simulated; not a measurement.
{"title": "Ordered monolayers of R–SH (R = dodecyl) on bare tetragonal SrTiO₃(001), TiO₂-ended", "method": "Plane-wave PAW DFT in VASP 6.6.1, at 0 K with no vibrations. rev-vdW-DF2 relaxed the structures, and r²SCAN+rVV10, optB88-vdW and BEEF-vdW are single points on those. The three vdW-DFs use VASP's recommended PAW datasets at 500 eV, and r²SCAN+rVV10 harder ones at 600 eV. The single points have real-space projectors, a dipole correction and on a metal a finer mesh of k-points than the relaxations. Smearing is Gaussian, of 0.15 eV on a metal and otherwise 0.03, and energies are extrapolated to none. At each density, rigid molecules with extended chains were packed from random starts, the learned potential PET-MAD-S with D3 relaxed and varied the best of those, and DFT relaxed the lowest few. The free molecule is the lowest of up to four conformers, with its chain extended. A second search on the potential began from the lowest arrangements of the heads and their protons that it had found with ethyl tails.", "known_errors": "This kind of calculation missed our marks against measured monolayers, each of which was compared at its measured density, or else at the one with the lowest energy per molecule. For 33 layers the change of work function was off by 0.5 to 0.6 eV (69 to 87%, by the functional), mostly too negative, which is about as poor as guessing one value. Only 8 of those were measured from a clean face, and there rev-vdW-DF2 was off by 0.4 eV (56%). The tilts of 22 were off by 23° (109%), mostly too large. The thicknesses of 13 were off by 18%, and the densities of 18 by 19%, both mostly too small. The energies are unchecked. A second, harder search of 55 random layers found a packing over 0.1 eV lower for 3 of them, by up to 0.3 eV (16%). It moved their changes of work function, which depend strongly on the packing, by about 0.14 eV (12%) on average, and by up to 1.6 eV. Finer k-points moved 16 layers' energies by at most 0.02 eV (0.3% on average). The layer is a perfect crystal with at most three molecules in its cell, on a flat face. So small a cell can space the heads unevenly, which overstates a layer's crowding. A real layer has disordered chains, domains and pinholes, and may rebuild the face, as thiolates do on Cu, Ag and Au by binding adatoms. The search started from the stated form of the head, with acidic protons free to move, so another form may be lower. No barrier to forming the layer, or to its falling apart, was calculated. The energies leave out the entropy that a gas loses on binding, and any solvent, so they don't by themselves say which density forms. ", "face": {"name": "bare tetragonal SrTiO₃(001), TiO₂-ended", "made": "The slab was cut from the bulk crystal, with 5 planes, of which the lowest 2 are held. Its back is bare and relaxed. It keeps the lattice constants of r²SCAN+rVV10, and was relaxed again in each layer's own cell.", "caveat": "This slab is the plain cut of the crystal's low-temperature form, and leaves out any reconstruction of the real face."}, "molecule": {"formula": "C₁₂H₂₆S", "smiles": "SCCCCCCCCCCCC", "R": "dodecyl"}, "equation": "R–SH → RS* + H*", "notation": "* marks what is on the face, and a negative energy is downhill from the clean face and the gas. The H* is on one of the face's anions. A tilt is from the face's normal, and the thickness runs from the clean face's highest atom to each molecule's highest, both other than H, and is averaged over the cell's molecules. The change of work function is that of the vacuum level over the face, against that under the slab. It leaves out band bending.", "layers": [{"molecules_per_nm²": 4.95, "area_per_molecule_Å²": 20.2, "molecules_in_the_cell": 3, "k_points": "3×2", "energy_of_the_equation_per_molecule_eV": {"rev-vdW-DF2": -1.95, "r²SCAN+rVV10": -2.1, "optB88-vdW": -2.43, "BEEF-vdW": -1.44}, "energy_per_area_in_rev-vdW-DF2_eV_per_nm²": -9.7, "change_of_work_function_eV": {"rev-vdW-DF2": -0.38, "r²SCAN+rVV10": -0.26, "optB88-vdW": -0.37, "BEEF-vdW": -0.32}, "tilt_of_each_tail_degrees": [32, 32, 31], "thickness_Å": 15.5, "gauche_bonds_within_the_cell's_tails": 0, "each_molecule's_bonds_to_the_face_Å": ["S–Ti 2.58", "S–Ti 2.36", "S–Ti 2.42"], "packings_relaxed_with_the_potential": 476, "DFT's_other_packings_above_it_eV_per_molecule": [0.01, 0.05], "notes_on_the_results": {"doubts": ["Protons moved as it relaxed. In each cell the molecules have given 2 to the face, where by the equation they give 3. The values are of the relaxed structure."]}}, {"molecules_per_nm²": 3.3, "area_per_molecule_Å²": 30.3, "molecules_in_the_cell": 1, "k_points": "3×3", "energy_of_the_equation_per_molecule_eV": {"rev-vdW-DF2": -1.89, "r²SCAN+rVV10": -2.03, "optB88-vdW": -2.36, "BEEF-vdW": -1.62}, "energy_per_area_in_rev-vdW-DF2_eV_per_nm²": -6.3, "change_of_work_function_eV": {"rev-vdW-DF2": 0.2, "r²SCAN+rVV10": 0.36, "optB88-vdW": 0.21, "BEEF-vdW": 0.26}, "tilt_of_each_tail_degrees": [53], "thickness_Å": 11.8, "gauche_bonds_within_the_cell's_tails": 0, "each_molecule's_bonds_to_the_face_Å": ["S–Ti 2.35"], "packings_relaxed_with_the_potential": 194, "DFT's_other_packings_above_it_eV_per_molecule": [0.0, 0.0]}], "between_the_densities": {"molecules_per_nm²_with_the_lowest_energy_per_molecule": {"rev-vdW-DF2": 4.95, "r²SCAN+rVV10": 4.95, "optB88-vdW": 4.95, "BEEF-vdW": 3.3}, "one_density_is_within_0.05_eV_of_the_lowest_in_every_method": false, "energy_of_each_added_molecule_eV": {"from 3.30 to 4.95 per nm²": {"rev-vdW-DF2": -2.1, "r²SCAN+rVV10": -2.2, "optB88-vdW": -2.6, "BEEF-vdW": -1.1}}, "note": "An added molecule's energy is a small difference between two layers, which magnifies their errors several times."}, "structure_of_one_layer": {"molecules_per_nm²": 4.95, "cell_Å": [[5.502, 0.0, 0.0], [0.0, 11.005, 0.0], [0.0, 0.0, 42.0]], "atoms_Å": ["Ti 2.75 2.67 1.09 held", "Ti 5.50 10.92 1.09 held", "O 1.37 1.44 1.02 held", "O 4.13 4.18 1.00 held", "O 4.11 1.43 1.01 held", "O 1.38 4.19 1.01 held", "Sr 5.50 2.71 2.84 held", "Sr 2.74 10.96 2.84 held", "O 2.76 2.79 2.94 held", "O 5.49 0.02 2.94 held", "Ti 5.46 10.99 4.91", "Ti 2.73 2.71 4.97", "O 4.08 4.21 4.95", "O 1.44 1.32 4.88", "O 1.31 4.10 4.99", "O 4.20 1.44 4.86", "Sr 2.70 11.03 6.90", "Sr 5.46 2.71 6.84", "O 0.03 0.09 6.88", "O 2.82 2.69 6.85", "Ti 2.69 2.71 8.96", "Ti 5.43 11.12 8.82", "O 1.48 1.31 8.86", "O 4.03 4.31 8.78", "O 4.24 1.49 8.84", "O 1.30 4.06 8.58", "Ti 2.75 8.17 1.09 held", "Ti 5.50 5.42 1.09 held", "O 1.37 6.94 1.02 held", "O 4.13 9.68 1.00 held", "O 4.11 6.93 1.01 held", "O 1.38 9.69 1.01 held", "Sr 5.50 8.21 2.84 held", "Sr 2.74 5.46 2.84 held", "O 2.76 8.29 2.94 held", "O 5.49 5.52 2.94 held", "Ti 5.46 5.50 4.87", "Ti 2.71 8.21 5.00", "O 4.07 9.70 4.99", "O 1.44 6.81 4.86", "O 1.32 9.58 4.97", "O 4.20 6.96 4.85", "Sr 2.71 5.45 6.81", "Sr 5.43 8.32 6.88", "O -0.04 5.72 6.90", "O 2.77 8.07 6.92", "Ti 2.71 8.48 8.99", "Ti 5.50 5.36 8.69", "O 1.77 6.60 9.15", "O 4.04 9.74 8.71", "O 4.59 7.09 9.14", "O 1.25 9.49 8.75", "S 0.07 10.59 11.33", "C -0.22 12.07 12.35", "C -0.04 11.81 13.84", "C -1.13 10.91 14.44", "C -1.10 10.89 15.96", "C -2.23 10.06 16.58", "C -2.25 10.13 18.11", "C -3.38 9.32 18.74", "C -3.42 9.42 20.27", "C -4.54 8.61 20.90", "C -4.61 8.74 22.42", "C -5.77 7.94 23.04", "C -5.87 8.12 24.55", "H -1.26 12.36 12.11", "H 0.45 12.87 11.99", "H -0.06 12.79 14.35", "H 0.96 11.38 14.04", "H -2.12 11.29 14.10", "H -1.05 9.89 14.03", "H -0.12 10.50 16.31", "H -1.17 11.93 16.34", "H -3.20 10.42 16.19", "H -2.14 9.01 16.26", "H -2.34 11.19 18.42", "H -1.28 9.79 18.51", "H -3.28 8.26 18.44", "H -4.35 9.66 18.33", "H -2.44 9.09 20.68", "H -3.52 10.48 20.56", "H -4.43 7.54 20.62", "H -5.51 8.93 20.46", "H -4.72 9.80 22.69", "H -3.66 8.40 22.87", "H -5.64 6.87 22.79", "H -6.71 8.25 22.56", "H -6.06 9.17 24.82", "H -4.94 7.81 25.06", "H -6.70 7.51 24.97", "S 2.52 2.96 11.30", "C 3.60 4.21 12.09", "C 2.99 4.61 13.43", "C 2.97 3.50 14.49", "C 1.95 3.77 15.59", "C 1.90 2.71 16.69", "C 0.79 2.97 17.71", "C 0.71 1.94 18.84", "C -0.40 2.23 19.84", "C -0.47 1.22 20.99", "C -1.57 1.53 22.01", "C -1.64 0.52 23.15", "C -2.73 0.84 24.18", "H 3.68 5.09 11.42", "H 4.62 3.79 12.20", "H 1.95 4.93 13.25", "H 3.53 5.49 13.83", "H 2.73 2.53 14.01", "H 3.98 3.38 14.93", "H 2.15 4.76 16.05", "H 0.95 3.85 15.12", "H 1.75 1.71 16.24", "H 2.87 2.67 17.21", "H -0.19 3.00 17.18", "H 0.93 3.98 18.15", "H 1.69 1.92 19.37", "H 0.57 0.93 18.41", "H -0.26 3.25 20.26", "H -1.37 2.25 19.31", "H 0.51 1.19 21.51", "H -0.63 0.21 20.58", "H -2.55 1.57 21.49", "H -1.40 2.55 22.43", "H -0.66 0.47 23.66", "H -1.82 -0.48 22.73", "H -3.72 0.90 23.71", "H -2.54 1.82 24.67", "H -2.78 0.08 24.97", "S 2.94 8.57 11.40", "C 1.51 7.66 12.12", "C 1.45 7.88 13.63", "C 0.29 7.15 14.29", "C 0.30 7.24 15.81", "C -0.80 6.42 16.48", "C -0.79 6.51 18.01", "C -1.90 5.68 18.66", "C -1.94 5.78 20.18", "C -3.06 4.95 20.81", "C -3.15 5.07 22.33", "C -4.29 4.24 22.92", "C -4.41 4.36 24.44", "H 1.62 6.59 11.89", "H 0.57 8.01 11.66", "H 1.37 8.97 13.83", "H 2.41 7.56 14.08", "H -0.67 7.54 13.89", "H 0.32 6.08 13.99", "H 1.29 6.90 16.19", "H 0.22 8.30 16.12", "H -1.79 6.76 16.10", "H -0.70 5.36 16.18", "H -0.89 7.57 18.32", "H 0.19 6.18 18.39", "H -1.78 4.62 18.36", "H -2.88 6.00 18.25", "H -0.96 5.46 20.60", "H -2.05 6.84 20.48", "H -2.93 3.89 20.52", "H -4.03 5.27 20.37", "H -3.27 6.13 22.61", "H -2.19 4.74 22.78", "H -4.14 3.18 22.64", "H -5.24 4.55 22.45", "H -4.62 5.40 24.73", "H -3.47 4.06 24.94", "H -5.22 3.73 24.83", "H 2.41 6.00 9.59", "H 1.44 -0.53 11.43", "H 5.07 7.62 9.82"]}, "run_times": ["rev-vdW-DF2 relaxation of a molecule in VASP, with the learned potential PET-MAD-S choosing the steps, 2 runs (39 atoms): 254 to 431 s each on 32 vCPUs (AMD EPYC).", "single points of a molecule in VASP, in rev-vdW-DF2, optB88-vdW, BEEF-vdW (39 atoms): 370 s on 32 vCPUs (AMD EPYC).", "single points of a molecule in VASP, in r²SCAN+rVV10 (39 atoms): 375 s on 32 vCPUs (AMD EPYC).", "search over packings with the learned potential PET-MAD-S and D3, 6 runs (79 to 169 atoms): 596 to 1,812 s each on 32 vCPUs (Intel Xeon).", "rev-vdW-DF2 relaxation in VASP, with the learned potential PET-MAD-S choosing the steps, 8 runs (52 to 169 atoms): 365 to 1,966 s each on 32 vCPUs (AMD EPYC, Intel Xeon).", "single points in VASP, in rev-vdW-DF2, optB88-vdW, BEEF-vdW, 3 runs (52 to 169 atoms): 278 to 1,185 s each on 32 vCPUs (Intel Xeon).", "single points in VASP, in r²SCAN+rVV10, 4 runs (26 to 169 atoms): 439 to 1,269 s each on 32 vCPUs (AMD EPYC).", "single points in VASP, in rev-vdW-DF2, with spin, 2 runs (65 to 169 atoms): 338 to 678 s each on 32 vCPUs (AMD EPYC, Intel Xeon).", "search over packings with the learned potential PET-MAD-S and D3, 6 runs (35 to 65 atoms): 119 to 614 s each on 16 vCPUs (AMD EPYC, Intel Xeon).", "rev-vdW-DF2 relaxation in VASP, with the learned potential PET-MAD-S choosing the steps, 2 runs (26 atoms): 389 to 577 s each on 16 vCPUs (AMD EPYC).", "single points in VASP, in rev-vdW-DF2, optB88-vdW, BEEF-vdW (26 atoms): 370 s on 16 vCPUs (AMD EPYC)."]}